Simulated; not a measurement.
{"formula": "MnZr4Te8", "space_group": "C2/m", "property": "Bader charges", "method": {"name": "r²SCAN+rVV10, with Bader's analysis of the density", "program": "our DFT code", "known_error": "In our tests on over 100 crystals, our DFT code's and VASP's mean charges of an element differed by 0.01 e in the median, and by about 0.3 e at most, in perchlorates, where our DFT code's match a calculation with all the electrons."}, "notes": ["Sites are numbered by element in the order of the structure's list, and are given only where an element's atoms differ by 0.05 e or more.", "A Bader charge is not an oxidation state: in a salt it's usually smaller, and in an alloy it also counts how the atoms share the space.", "Our own script averages the atoms' charges, and gives any maximum of the density on a bond between two like atoms of a non-metal or metalloid to those atoms.", "Electrons between the atoms, as in an electride, count as an atom's unless the density has a maximum there.", "The values leave out spin–orbit coupling.", "The remaining notes are on the crystal's structure and ground state.", "r²SCAN+rVV10 can give a metal moments that are too large, or that the real one lacks, and can choose the wrong order."], "values": {"mean_charges_e": {"Mn": 0.9, "Zr": 1.69, "Te": -0.96}, "charges_of_unlike_sites_e": {"Te1": -0.97, "Te2": -0.91, "Te3": -0.97}, "mean_basin_volumes_Å3": {"Mn": 13.3, "Zr": 15.3, "Te": 37.0}}, "structure": {"cell": {"a": 13.427, "b": 7.994, "c": 9.614, "beta": 134.07}, "sites": [["Mn", "2a", 0, 0, 0], ["Zr", "4h", 0, 0.2606, 0.5], ["Zr", "4i", 0.251, 0, 0.0073], ["Te", "4i", 0.049, 0, 0.3381], ["Te", "4i", 0.4504, 0, 0.669], ["Te", "8j", 0.2016, 0.2557, 0.1699]], "relaxed_in": "r²SCAN+rVV10", "starting_structure": "a guess, made by putting other elements into another crystal's structure, and relaxing or resizing it with learned potentials"}, "ground_state": {"method": "r²SCAN+rVV10", "program": "our DFT code", "energy_above_hull_meV_per_atom": 0, "magnetic_order": "antiferromagnetic"}, "run_times": {"this_property": ["Our DFT code, r²SCAN+rVV10 single point with Bader charges (26 atoms, 128 k-points, spin-polarised): 1.8 min on 16 vCPUs (AMD EPYC)."]}}